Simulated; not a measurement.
{"formula": "RbRa4O5", "space_group": "C2/m", "property": "band gap", "method": {"name": "HSE06, without phonons or spin–orbit coupling", "program": "dft", "known_error": "In our tests HSE06 and r²SCAN disagreed on which magnets are half-metals, as on Co₂MnSi and Co₂FeSi, and we have no test of one spin's gap against measurement."}, "notes": ["HSE06 exaggerates a metal's splitting of the spins, and can make a half-metal of one that really has no such gap, or no moments.", "The calculation keeps the crystal's symmetry, so it could miss a gap that needs orbitals or charges to order, or atoms to pair.", "The remaining notes are on the crystal's structure and ground state.", "Nearly all the compounds of Ra from which the hull is built are copies of like elements' compounds, so a missing competing phase is likelier than usual.", "r²SCAN can give a metal moments that are too large, or that the real one lacks, and can choose the wrong order."], "caution": "The crystal's structure or ground state is in some doubt; see the notes after the results.", "structure": {"cell": {"a": 13.514, "b": 4.102, "c": 9.9, "beta": 122.21}, "sites": [["Rb", "2a", 0, 0, 0], ["Ra", "4i", 0.2074, 0, 0.8019], ["Ra", "4i", 0.4039, 0, 0.6109], ["O", "2c", 0, 0, 0.5], ["O", "4i", 0.2095, 0, 0.3197], ["O", "4i", 0.3881, 0, 0.1073]], "relaxed_in": "r²SCAN", "starting_structure": "a guess, made by putting other elements into another crystal's structure, with its cell estimated from like compounds, by learned potentials and a fit to DFT's volumes"}, "values": {"band_gap_eV": 0.0, "gap_of_one_spin_eV": 3.95, "sizes_of_the_largest_moments_within_atomic_spheres_μB": {"O": 0.27}}, "ground_state": {"method": "r²SCAN", "program": "dft", "energy_above_hull_meV_per_atom": 31, "band_gap_eV": 0.0, "band_gap_with_spin_orbit_eV": 0.0, "magnetic_order": "ferromagnetic", "kind_of_order_is_decided_in_this_method": false}, "notes_on_the_results": {"notes": ["It is a half-metal in HSE06: the majority spin has a gap of 3.95 eV, with the Fermi level about 0.6 eV above the gap's lower edge.", "In r²SCAN it is a half-metal too.", "The remaining notes are on the crystal's structure and ground state.", "The magnetic order is undecided, since the lowest states are too close to rank with confidence.", "The crystal's carriers and moments are those of holes in its anions' p bands. A functional without exact exchange spreads such holes too far, and so can a hybrid on the same symmetric structure. A real crystal would probably trap them, on single anions or in bonds between two, and not be a magnetic metal."]}, "run_times": {"this_property": ["HSE06 single point with band energies (10 atoms, 81 k-points, bands at 10 k-points, spin-polarised): 78 s on 32 vCPUs (Intel Xeon)."]}}